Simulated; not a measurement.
{"series": "Substitutional Ti at the prismatic ⟨a⟩ edge dislocation in hcp elements", "what_changes": "the host", "about": "These values are gathered from the members' own records, and the series may have further members that aren't given here. A pair of members is compared in the methods that have both. The methods disagree on it if two put it in opposite orders, each by more than any stated margin, and it's otherwise too close to tell if one is within that margin. Signs are counted likewise. A percentage is null where the mean size is within the margin. Agreement between methods doesn't show that they're right.", "quantities": [{"quantity": "the binding energy at the best place found, in eV (positive for attraction)", "methods_and_checks": ["Plane-wave PAW DFT, on periodic arrays of dislocations 1 to 4 nm apart. PBEsol relaxed the structures, or RPBE those of Fe, Co and Ni, and the other methods are single points. This kind of calculation narrowly missed its check against measurements. r²SCAN gave 9 of 13 bindings within a factor of 1.5 (median error 18%), while H in Al, N in Fe, O in Ta and Ag in Al were 36 to 70% too weak. Differences between like cases had 13 of 16 signs right, but a median error of 53%, where 50% was allowed. That covers only the hosts Al, Fe, Ni, Cu, Ag, Ta and W."], "members": [{"member": "Co", "note": "Its record lists doubts.", "RPBE": 0.9}, {"member": "Zr", "PBEsol": 0.17}, {"member": "Ru"}]}]}